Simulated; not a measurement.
{"formula": "TlLuP2S6", "space_group": "P2_1", "property": "effective masses", "method": {"name": "r²SCAN without spin–orbit coupling or phonons, as the bare bands' conductivity masses, averaged over each edge's carriers at 300 K", "program": "The DFT code and BoltzTraP2 26.3.1", "known_error": "In our tests against HSE06 with spin–orbit coupling, r²SCAN's mean masses were 8% off for the electrons of 12 semiconductors and 13% off for the holes of nine, which were mostly too light."}, "notes": ["A carrier's mass is the harmonic mean over directions.", "The distance to the next band is the least at one k-point, among the states within 0.1 eV of the edge.", "Spin–orbit coupling on its heavy atoms can change the masses markedly.", "Coordinates of k are in the reciprocal axes of the conventional cell.", "The remaining notes are on the crystal's structure and ground state.", "The gap in r²SCAN is typically 20 to 30% too narrow, by our tests."], "values": {"electron_mass_mₑ": 1.4, "electron_masses_by_direction_mₑ": {"along b": 1.2, "at 18° from [10−1]": 1.3, "at 8° from [101]": 2.0}, "electron_density_of_states_mass_mₑ": 1.4, "effective_density_of_conduction_states_at_300_K_per_cm3": 4.1e+19, "conduction_bottom_at": "Γ", "distance_to_the_next_conduction_band_eV": 0.37, "hole_mass_mₑ": 1.5, "hole_masses_by_direction_mₑ": {"at 5° from a": 0.59, "along b": 4.8, "at 5° from the normal to the ab plane": 8.0}, "hole_density_of_states_mass_mₑ": 2.7, "effective_density_of_valence_states_at_300_K_per_cm3": 1.1e+20, "valence_top_at": "zone-boundary point k = (0.5, 0, −0.5)", "distance_to_the_next_valence_band_eV": 0.1}, "structure": {"cell": {"a": 6.433, "b": 7.2, "c": 10.248, "beta": 93.81}, "sites": [["Tl", "2a", 0.1865, 0, 0.5009], ["Lu", "2a", 0.2839, 0.7759, 0.9989], ["P", "2a", 0.1665, 0.289, 0.8333], ["P", "2a", 0.2994, 0.518, 0.7188], ["S", "2a", 0.0937, 0.7235, 0.7404], ["S", "2a", 0.1086, 0.7012, 0.2458], ["S", "2a", 0.1203, 0.4137, 0.0096], ["S", "2a", 0.3357, 0.4317, 0.5385], ["S", "2a", 0.3998, 0.0936, 0.8442], ["S", "2a", 0.4452, 0.0851, 0.1584]], "relaxed_in": "r²SCAN", "starting_structure": "a guess, made by putting other elements into another crystal's structure, and relaxing or resizing it with learned potentials"}, "ground_state": {"method": "r²SCAN", "program": "dft", "energy_above_hull_meV_per_atom": 0, "magnetic_order": "none"}, "run_times": {"this_property": ["r²SCAN single point with band energies, 5 runs (20 atoms, 24 k-points): from 20 s (bands at 40 k-points) to 69 s (bands at 320 k-points) on 16 vCPUs, summing to 4.0 min.", "BoltzTraP2, band interpolation and Boltzmann transport (20 atoms, 5 bands, 533 irreducible k-points): 4 s on 4 vCPUs (AMD EPYC).", "Together these used 65 vCPU-minutes."]}}